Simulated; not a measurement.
{"material": "I4/mmm CaO₂(001) on Pa-3 MgSe₂(100)", "family": "junctions of semiconductors and insulators", "design": {"substrate": "MgSe2", "film": "CaO2", "fit": 1}, "method": "One abrupt interface between two stoichiometric slabs in vacuum, at 0 K, with the film strained to the substrate. Indices are on the axes of each space group's standard setting. Each crystal was relaxed beforehand in r²SCAN+rVV10 in VASP. The learned potential PET-MAD ranked its faces and endings, and with D3 chose the arrangement, and but for magnetic metals and some other magnets set the film's thinning and inner displacements and each slab's far face, which DFT holds as they are. r²SCAN+rVV10 in our DFT code (PAW, 480 eV, dipole correction) relaxed up to 6 Å on each side of the interface, and the same atoms of each slab alone, for up to three pairs of endings. The values are those of the pair with the highest work of separation less the cost of its two cuts, which is the potential's less what the bare slabs gain in DFT. Band edges are those of the unstrained bulk crystals in HSE06, plus any spin–orbit shift from r²SCAN in VASP, lined up by the atoms' potentials in each slab's middle, and followed to the interface along any field there.", "check_against_measurements": {"summary": "The valence offsets were compared with published measurements on 103 pairs, whatever face was measured, and the conduction offsets on 40, many of them derived from measured gaps. They were 0.91 and 0.93 eV off (root mean square). Half of the valence offsets were within 0.38 eV, but 19 missed by over 1 eV, and the worst by 3.9 eV. Sorted afterwards, those with a face that is said to be made neutral by a partly filled plane, or with a warning of a field, did no better than predicting no change, and those with a gap of over 6 eV were about 1.2 eV off. The work and the dipole are unchecked. About a fifth of the library was added after this comparison: most of its magnets, ordered alloys and semimetals, every crystal of over 24 atoms, and those with Pr, Nd or a noble gas.", "properties": {"valence offset": {"bar": "missed, with a mean error in a change of 0.92 eV, against a bar of 0.35 and 1.76 for predicting no change", "least_change_taken_as_resolved": "0.95 eV"}, "conduction offset": {"bar": "missed, with a mean error in a change of 0.70 eV, against a bar of 0.35 and 1.42 for predicting no change", "least_change_taken_as_resolved": "0.95 eV"}}}, "known_limit": "Our DFT code often warns that a k-mesh, which is shifted off Γ, lacks the crystal's symmetry. For 107 bulk crystals with that warning, the HSE06 gaps were within 0.1 eV of VASP's. Its effect on the slabs is untested.", "warnings": ["Nothing tests how far the two crystals would react in time, or whether this interface could be grown. Other faces, endings or oxygen contents can give very different values."], "substrate": {"formula": "MgSe2", "space_group": "Pa-3", "lattice_lengths_A": [6.441, 6.441, 6.441], "face": "(100)", "cells_in_the_ending": 1, "outer_planes_before_relaxing": "Se₂, Mg₂ at 0.7 Å, Se₂ at 1.4 Å", "on_the_relaxed_bare_face": "each element's outermost atom lies at a depth of 0.0 Å for Se and 0.9 Å for Mg", "hse06_gap_eV": 2.67, "r2scan_rvv10_gap_without_spin_orbit_coupling_eV": 2.09, "spin_orbit_coupling_included": true, "bare_ionisation_energy_eV": 5.95, "bare_electron_affinity_eV": 3.29}, "film": {"formula": "CaO2", "space_group": "I4/mmm", "lattice_lengths_A": [3.273, 3.273, 6.634], "face": "(001)", "cells_in_the_ending": 1, "outer_planes_before_relaxing": "O, Ca at 0.8 Å, O at 1.5 Å", "on_the_relaxed_bare_face": "each element's outermost atom lies at a depth of 0.0 Å for O and 0.8 Å for Ca", "note": "The lattice lengths are the unstrained crystal's, and the bare levels the strained film's.", "hse06_gap_eV": 5.11, "r2scan_rvv10_gap_without_spin_orbit_coupling_eV": 3.51, "spin_orbit_coupling_included": false, "bare_ionisation_energy_eV": 6.39, "bare_electron_affinity_eV": 1.28}, "fit": "4 cells of CaO₂(001) on 1 of MgSe₂(100), with [010] along [010], in 41.5 Å² and 108 atoms; the film is strained by −1.6% and −1.6% in the plane and +1.8% along its normal", "values": {"valence_offset_eV": -0.47, "conduction_offset_eV": 1.97, "work_of_separation_J_per_m2": 0.37, "shortest_distance_across_A": 3.06, "interface_dipole_eV": -0.03, "alignment": "straddling (type I), with the lower conduction edge in MgSe₂ and the higher valence edge in MgSe₂"}, "standard_errors": {}, "definitions": {"valence_offset_eV": "The film's valence edge less the substrate's.", "conduction_offset_eV": "The film's conduction edge less the substrate's.", "work_of_separation_J_per_m2": "The energy to part the interface into two relaxed slabs, with the film still strained.", "shortest_distance_across_A": "The shortest distance between an atom of the substrate and one of the film.", "interface_dipole_eV": "How far joining raises the film's levels against the substrate's, from where a common vacuum level puts them."}, "search": ["the learned potential PET-MAD, with D3's dispersion, relaxed 32 placings, and has a work of separation of 0.39 J/m² for this one", "MgSe₂ ends, before relaxing and in one cell of its face, in Se₂, Mg₂ at 0.7 Å, Se₂ at 1.4 Å", "CaO₂ ends, before relaxing and in one cell of its face, in O, Ca at 0.8 Å, O at 1.5 Å"], "other_endings": [], "bonding": "shortest distance across 3.06 Å (O–Se, the film's atom first); contacts within 1.17 times their covalent radii and 0.7 Å of both atoms' shortest: Ca–Se 4.8 per nm² at 3.14 Å", "structure": {"cell_A": [[6.441, 0.0, 0.0], [0.0, 6.441, 0.0], [0.0, 0.0, 51.84]], "symbols": "Se Se Mg Mg Se Se Se Se Mg Mg Se Se Se Se Mg Mg Se Se Se Se Mg Mg Se Se Se Se Mg Mg Se Se Se Se Mg Mg Se Se O Ca O O Ca O O Ca O O Ca O O Ca O O Ca O O Ca O O Ca O O Ca O O Ca O O Ca O O Ca O O Ca O O Ca O O Ca O O Ca O O Ca O O Ca O O Ca O O Ca O O Ca O O Ca O O Ca O O Ca O", "substrate_atoms": 36, "positions_from_the_learned_potential_A": [[3.93, 4.03, 6.65], [5.73, 0.81, 6.66], [6.32, 3.25, 7.58], [3.34, 0.03, 7.58], [2.53, 2.61, 7.97], [0.69, 5.83, 7.98], [3.93, 5.73, 10.01], [5.73, 2.51, 10.01], [0.03, 6.42, 10.6], [3.18, 3.2, 10.6], [2.53, 0.69, 11.33], [0.69, 3.91, 11.33], [3.91, 3.91, 13.17], [5.76, 0.69, 13.17], [0.0, 3.22, 13.86], [3.22, 0.0, 13.86], [2.53, 2.53, 14.55], [0.69, 5.76, 14.55], [3.91, 5.76, 16.4], [5.76, 2.53, 16.4], [0.0, 0.0, 17.08], [3.22, 3.22, 17.08], [2.53, 0.69, 17.77], [0.69, 3.91, 17.77], [3.91, 3.92, 19.59], [5.75, 0.7, 19.59], [6.41, 3.22, 20.32], [3.25, 6.44, 20.32], [2.52, 2.53, 20.92], [0.7, 5.75, 20.93], [3.91, 5.82, 22.91], [5.75, 2.6, 22.92], [0.09, 0.04, 23.36], [3.13, 3.25, 23.36], [2.53, 0.8, 24.24], [0.7, 4.03, 24.24], [3.23, 0.59, 45.19], [4.84, 5.42, 44.37], [3.23, 0.59, 43.68], [4.83, 5.43, 41.78], [3.22, 0.6, 41.01], [4.84, 5.43, 40.27], [3.23, 0.6, 38.41], [4.84, 5.43, 37.65], [3.23, 0.6, 36.9], [4.84, 5.43, 35.03], [3.23, 0.6, 34.28], [4.84, 5.43, 33.52], [3.23, 0.6, 31.66], [4.84, 5.43, 30.94], [3.24, 0.61, 30.15], [4.79, 5.45, 28.18], [3.26, 0.6, 27.29], [4.86, 5.42, 26.67], [0.01, 0.59, 45.19], [1.62, 5.42, 44.37], [0.01, 0.59, 43.68], [1.61, 5.43, 41.78], [0.0, 0.6, 41.01], [1.62, 5.43, 40.27], [0.01, 0.6, 38.41], [1.62, 5.43, 37.65], [0.01, 0.6, 36.9], [1.62, 5.43, 35.03], [0.01, 0.6, 34.28], [1.62, 5.43, 33.52], [0.01, 0.6, 31.66], [1.62, 5.44, 30.88], [6.43, 0.61, 30.16], [1.53, 5.3, 28.28], [0.02, 0.58, 27.7], [1.64, 5.47, 26.78], [3.23, 3.81, 45.19], [4.84, 2.2, 44.37], [3.23, 3.81, 43.68], [4.83, 2.21, 41.78], [3.22, 3.82, 41.01], [4.84, 2.21, 40.27], [3.23, 3.82, 38.41], [4.84, 2.21, 37.65], [3.23, 3.82, 36.9], [4.84, 2.21, 35.03], [3.23, 3.82, 34.28], [4.84, 2.21, 33.52], [3.23, 3.82, 31.66], [4.84, 2.21, 30.93], [3.25, 3.83, 30.16], [4.88, 2.23, 28.17], [3.21, 3.8, 27.7], [4.83, 2.2, 26.66], [0.01, 3.81, 45.19], [1.62, 2.2, 44.37], [0.01, 3.81, 43.68], [1.61, 2.21, 41.78], [0.0, 3.82, 41.01], [1.62, 2.21, 40.27], [0.01, 3.82, 38.41], [1.62, 2.21, 37.65], [0.01, 3.82, 36.9], [1.62, 2.21, 35.03], [0.01, 3.82, 34.28], [1.62, 2.21, 33.52], [0.01, 3.82, 31.66], [1.62, 2.22, 30.89], [6.44, 3.83, 30.15], [1.71, 2.08, 28.27], [6.42, 3.81, 27.3], [1.6, 2.26, 26.78]], "relaxed_positions_A": [[3.93, 4.03, 6.65], [5.73, 0.81, 6.66], [6.32, 3.25, 7.58], [3.34, 0.03, 7.58], [2.53, 2.61, 7.97], [0.69, 5.83, 7.98], [3.93, 5.73, 10.01], [5.73, 2.51, 10.01], [0.03, 6.42, 10.6], [3.18, 3.2, 10.6], [2.53, 0.69, 11.33], [0.69, 3.91, 11.33], [3.91, 3.91, 13.17], [5.76, 0.69, 13.17], [0.0, 3.22, 13.86], [3.22, 0.0, 13.86], [2.53, 2.53, 14.55], [0.69, 5.76, 14.55], [3.91, 5.76, 16.4], [5.76, 2.53, 16.4], [0.0, 0.0, 17.08], [3.22, 3.22, 17.08], [2.53, 0.69, 17.77], [0.69, 3.91, 17.77], [3.91, 3.92, 19.6], [5.75, 0.7, 19.6], [6.41, 3.21, 20.33], [3.25, 6.43, 20.33], [2.52, 2.53, 20.94], [0.7, 5.75, 20.94], [3.91, 5.81, 22.94], [5.75, 2.59, 22.94], [0.1, 0.04, 23.39], [3.12, 3.26, 23.39], [2.54, 0.8, 24.27], [0.69, 4.03, 24.27], [3.23, 0.59, 45.16], [4.84, 5.42, 44.34], [3.23, 0.59, 43.65], [4.83, 5.43, 41.75], [3.22, 0.6, 40.99], [4.84, 5.43, 40.25], [3.23, 0.6, 38.38], [4.84, 5.43, 37.63], [3.23, 0.6, 36.87], [4.84, 5.43, 35.01], [3.23, 0.6, 34.25], [4.84, 5.43, 33.5], [3.23, 0.6, 31.63], [4.84, 5.43, 30.91], [3.24, 0.61, 30.13], [4.8, 5.45, 28.19], [3.26, 0.6, 27.32], [4.86, 5.43, 26.68], [0.01, 0.59, 45.16], [1.62, 5.42, 44.34], [0.01, 0.59, 43.65], [1.61, 5.43, 41.75], [0.0, 0.6, 40.99], [1.62, 5.43, 40.25], [0.01, 0.6, 38.38], [1.62, 5.43, 37.63], [0.01, 0.6, 36.87], [1.62, 5.43, 35.01], [0.01, 0.6, 34.25], [1.62, 5.43, 33.5], [0.01, 0.6, 31.63], [1.62, 5.44, 30.84], [6.43, 0.61, 30.14], [1.53, 5.31, 28.28], [0.02, 0.59, 27.71], [1.64, 5.48, 26.79], [3.23, 3.81, 45.16], [4.84, 2.2, 44.34], [3.23, 3.81, 43.65], [4.83, 2.21, 41.75], [3.22, 3.82, 40.99], [4.84, 2.21, 40.25], [3.23, 3.82, 38.38], [4.84, 2.21, 37.63], [3.23, 3.82, 36.87], [4.84, 2.21, 35.01], [3.23, 3.82, 34.25], [4.84, 2.21, 33.5], [3.23, 3.82, 31.63], [4.84, 2.21, 30.91], [3.25, 3.83, 30.14], [4.88, 2.23, 28.19], [3.22, 3.81, 27.71], [4.82, 2.2, 26.68], [0.01, 3.81, 45.16], [1.62, 2.2, 44.34], [0.01, 3.81, 43.65], [1.61, 2.21, 41.75], [0.0, 3.82, 40.99], [1.62, 2.21, 40.25], [0.01, 3.82, 38.38], [1.62, 2.21, 37.63], [0.01, 3.82, 36.87], [1.62, 2.21, 35.01], [0.01, 3.82, 34.25], [1.62, 2.21, 33.5], [0.01, 3.82, 31.63], [1.62, 2.22, 30.85], [6.44, 3.83, 30.13], [1.7, 2.09, 28.28], [6.42, 3.82, 27.32], [1.6, 2.26, 26.79]], "largest_force_eV_per_A": 0.017}, "notes_on_the_results": {"warnings": ["In the slab of CaO₂, the elements' potentials have shifted from the bulk's by amounts that differ by 0.26 eV, and their mean places its edges."]}, "run_times": ["structure search with the learned potential PET-MAD and D3 (108 atoms): 168 s on 16 vCPUs (Intel Xeon).", "r²SCAN+rVV10 potentials and edges of a bulk crystal in our DFT code, 2 runs (3 to 12 atoms): 4 to 12 s each on 16 vCPUs (AMD EPYC, Intel Xeon).", "HSE06 band edges of a bulk crystal in our DFT code, 2 runs (3 to 12 atoms): 6 to 14 s each on 16 vCPUs (AMD EPYC).", "r²SCAN+rVV10 relaxation of a slab in our DFT code, 3 runs (36 to 108 atoms): 26 to 684 s each on 16 vCPUs (AMD EPYC, Intel Xeon).", "r²SCAN+rVV10 single point of a slab in our DFT code, 3 runs (36 to 108 atoms): 20 to 168 s each on 16 vCPUs (AMD EPYC, Intel Xeon)."]}